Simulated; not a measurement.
{"film": "amorphous In–Ga–Zn oxide (In:Ga:Zn = 1:1:2)", "defect": "an oxygen vacancy", "series": "Oxygen vacancies in amorphous In–Ga–Zn oxide (In:Ga:Zn = 1:1:2), from site to site", "method": "Plane-wave PAW DFT in our DFT code, at the one k-point (¼, ¼, ¼) and at the film's own fixed lattice. r²SCAN found the structures, with the middle of a smooth cutoff at 330 eV in the searches and then at 540 eV. HSE06, DD-PBE0 and HISS are single points at those structures, at 510 eV. DD-PBE0 has 1/ε∞ = 0.28 of exact exchange, by the film's calculated ε∞, and HISS is a double range-separated hybrid. An even number of electrons was relaxed without spin, and then tested for a lower magnetic state in r²SCAN, but in the hybrids only at saddles with a narrow gap. \"HSE06, relaxed\" is no single point, but has each structure converged again in HSE06. At each charge DFT relaxed starting structures about the site, and for a full shell that stayed there a learned potential proposed more. The lowest form at the site was taken, which needn't be the lowest in the cell. Where hops were searched, it then settled, step by step, into any lower minimum that it reaches with its electrons kept, either over less than 0.2 eV or, if that minimum is no hop away, by a way no higher than its lowest hop. Values are for the settled form unless they say otherwise. A vacancy lies at that O site of the perfect film which is left over when all O are matched to those by the least movement, so it can move while trapped electrons stay on some of the same metals. An ionised one often settles at another site, and its main level then includes that move. Annealing, which wasn't done, would let an ionised one find lower sites and the glass close up further about it, and so raise its levels. A hop moves an O or H by over 1.5 Å to another site, or changes what an H is bonded to. It keeps any trapped electrons at every minimum and saddle on its way, and in r²SCAN has a barrier back of at least 0.15 eV. Its barrier is r²SCAN's highest saddle over the start, with no zero-point energy or correction for images. Where it has several, those within 0.1 eV of that one were tested too, and some lower ones, as where its prefactor is large. Its rate adds the waiting time over any of them that lengthens the wait by a quarter or more in some method. An untested one may still be the slowest. A rate is along that one way, and counts no time in any minimum but the start. A hop's end may fall further. A single hop may be undone, so these aren't the activation energies of diffusion. Climbing-image nudged elastic bands (NEBs) ran towards the likeliest neighbouring minima. A saddle was sought at each hump, and any that converged was relaxed down both sides, until saddles, or NEBs with no hump, joined the two ends, or a few rounds had run. The lowest hops found are given, with each sort of end in turn. Rates are from harmonic transition-state theory with quantum modes and no thermal expansion, times Skodje and Truhlar's tunnelling factor for a parabolic barrier. A prefactor is one saddle's rate divided by exp(−barrier/kT), so it includes the zero-point energy, which the barrier leaves out. Every method's rate has r²SCAN's prefactor, in which any other mode within 15 cm⁻¹ of zero counts as 15. The modes are the whole cell's, at the lower cutoff. Structures and charges are r²SCAN's. In, Ga and Zn count as bonded to O within 2.65, 2.35 and 2.5 Å, and to H within 2.45, 2.2 and 2.25. A bond to O is broken or made if it passes that by 0.15 Å on both sides. Coordinates are in Å from the O, the vacant site, the H or the middle of two H.", "film's_making": "The film is modelled by 8 cubic, periodic and stoichiometric cells of 162 atoms, with no surface and no hydrogen of their own. A learned potential cooled each from a melt, at 30 K/ps from 1,900 to 700 K, at no pressure. Most compositions were cooled more slowly, but those like this one then tend to crystallise. r²SCAN relaxed the cells to zero pressure, though a cube keeps a shear stress of about 1 GPa, and aged them: it put a vacancy (neutral, and +2) or a proton at each O, or a hydride beside each metal atom, relaxed, undid that and relaxed again, and kept any form that was over 0.04 eV lower with no O–O or metal–metal bond. A wider search can still find lower ones. A sputtered or ALD film isn't made so, and its structure may differ.", "known_errors": "At 34 sites r²SCAN's search was repeated with twice the effort and another seed. Of their 50 lowest barriers, 37 stayed within 0.05 eV. The rest moved by a median of 24%, and three several-fold, mostly as the defect began in another form. At the full cutoff and with opposite finite differences, 12 hops' r²SCAN prefactors moved by 0.08 of a decade (root mean square; 20%), but the harmonic approximation itself wasn't tested. Converged again in cells eight times as large, in r²SCAN at the lower cutoff, 61 barriers moved by 0.10 eV (root mean square; 12% of their mean), and most where the defect rearranges the film widely. Nine more had saddles whose filled level lay over r²SCAN's conduction edge or within 0.3 eV of it, and at least four of those ionised. Even with their electrons kept at the defect, the nine fell by 25% on average (17% in HSE06 at those structures), and two by over 75%. At the same structures, 31 r²SCAN barriers differed in VASP by 0.05 eV (root mean square; 6%). Against the RPA at the same structures, 36 barriers of defects with H were on average 12% lower in r²SCAN, and 7 to 8% in HSE06 and DD-PBE0, while HISS's scattered by 12%. For 24 of bare vacancies, the root mean square difference was 5% in HSE06 and DD-PBE0, 10% in r²SCAN and 14% in HISS. ", "lab_check": "We found no measured barrier or rate that is known to be this defect's, so these values are unchecked. Models of films' anneals and transistors' drift that were built on like calculations have missed their tests against measurements.", "cell": {"atoms": "In18 Ga18 Zn36 O90", "side_Å": 12.8, "film's_density_g/cm³": 5.67}, "site": "cell 6, site 120 (GaZn3), an O that was chosen at random, apart from its cell's others", "charges": [{"charge": "+2", "start": {"vacant_O_site_in_the_perfect_film,_which_isn't_the_chosen_one": {"its_metals_(and_how_many_O_each_has)": "Zn at 1.95 Å (4 O), Zn at 1.99 Å (5 O), Zn at 2.06 Å (5 O), In at 2.16 Å (6 O)", "Bader_charge_e": -1.28, "electron's_potential_energy_over_the_mean_at_O_eV": 0.38}}, "search": "19 relaxations at neighbouring places, 46 NEBs and 49 saddles, after pooling with another search in this cell", "hops": [{"hop": "the vacancy moves", "saddles_on_the_way": 2, "at_the_highest": "a rearrangement on the way", "film's_change": {"furthest_move": "O by 2.23 Å", "move_over_0.5_Å": "2 O and 3 Zn", "bonds_broken": "1 In–O and 1 Zn–O", "bonds_made": "4 Zn–O"}, "saddle": {"its_unstable_mode_moves_most": "O", "moving_O's_metals": "Zn at 1.92 Å (4 O), In at 2.04 Å (4 O), Zn at 2.10 Å (5 O), Zn at 2.49 Å (5 O)", "atoms_within_3.5_Å_of_the_moving_O_xyz": "O 0.00 0.00 0.00; Zn -1.56 1.10 -0.15; In 1.47 -0.67 1.24; Zn -0.38 -1.10 -1.75; Zn 1.49 1.34 -1.48; O -1.79 0.38 -2.02; O 2.81 0.15 -0.21; O -0.72 -2.70 -0.51; In -2.17 -1.82 0.59; O -2.84 0.05 1.02; O 1.00 -0.03 -2.88; O 2.10 -2.57 0.60; O -1.88 2.94 0.05", "imaginary_wavenumber_cm⁻¹": 114}, "end": {"metals_about_the_emptied_site": "In2Zn2"}, "end_over_the_start_eV": {"r²SCAN": 0.28, "HSE06": 0.4, "DD-PBE0": 0.45, "HISS": 0.63, "HSE06, relaxed": 0.41}, "barrier_eV": {"r²SCAN": 0.62, "HSE06": 0.69, "DD-PBE0": 0.72, "HISS": 0.85, "HSE06, relaxed": 0.7}, "barrier's_range_across_methods": {"eV": 0.24, "percent_of_their_mean": 33}, "zero-point_change_eV": -0.05, "other_saddles_that_slow_it": [{"over_r²SCAN's_highest_eV": {"r²SCAN": -0.04, "HSE06": -0.11, "DD-PBE0": -0.14, "HISS": -0.23}, "imaginary_wavenumber_cm⁻¹": 84, "zero-point_change_eV": -0.01, "prefactor_THz": {"100 °C": 5.4, "250 °C": 5.4, "400 °C": 5.4}}], "rates": {"100 °C": {"prefactor_THz": 31.0, "log10_of_the_rate_per_second": {"r²SCAN": 4.7, "HSE06": 4.1, "DD-PBE0": 3.7, "HISS": 1.9, "HSE06, relaxed": 4.0}, "range_in_decades": 2.8}, "250 °C": {"prefactor_THz": 26.0, "log10_of_the_rate_per_second": {"r²SCAN": 7.0, "HSE06": 6.6, "DD-PBE0": 6.4, "HISS": 5.2, "HSE06, relaxed": 6.6}, "range_in_decades": 1.8}, "400 °C": {"prefactor_THz": 25.0, "log10_of_the_rate_per_second": {"r²SCAN": 8.2, "HSE06": 8.0, "DD-PBE0": 7.8, "HISS": 7.0, "HSE06, relaxed": 8.0}, "range_in_decades": 1.3}}, "notes": ["Its rates count the other saddle given too, while the barrier and the prefactor beside them are those of r²SCAN's highest alone. A height over it is from single points at both saddles, as the search left them, with spin tested only at a narrow gap. Relaxed HSE06 takes HSE06's."]}, {"hop": "the vacancy moves", "saddles_on_the_way": 1, "film's_change": {"furthest_move": "O by 1.94 Å", "move_over_0.5_Å": "1 O", "bonds_broken": "1 Zn–O", "bonds_made": "1 In–O and 2 Zn–O"}, "saddle": {"its_unstable_mode_moves_most": "O", "moving_O's_metals": "Zn at 1.84 Å (4 O), Zn at 1.89 Å (5 O), Zn at 2.41 Å (5 O)", "atoms_within_3.5_Å_of_the_moving_O_xyz": "O 0.00 0.00 0.00; Zn -1.48 -0.49 -0.98; Zn 0.40 -0.33 1.82; Zn -0.48 2.30 -0.53; O -1.61 1.35 -1.87; Zn 0.37 -2.81 -0.76; O 2.04 0.93 1.99; O -2.80 -1.62 0.35; O -0.58 3.01 1.29; O -0.55 0.98 3.17; O 1.64 -1.81 2.42", "imaginary_wavenumber_cm⁻¹": 165}, "end": {"metals_about_the_emptied_site": "Zn4"}, "end_over_the_start_eV": {"r²SCAN": 0.67, "HSE06": 0.76, "DD-PBE0": 0.76, "HISS": 0.82, "HSE06, relaxed": 0.77}, "barrier_eV": {"r²SCAN": 1.07, "HSE06": 1.18, "DD-PBE0": 1.21, "HISS": 1.35, "HSE06, relaxed": 1.19}, "barrier's_range_across_methods": {"eV": 0.28, "percent_of_their_mean": 23}, "zero-point_change_eV": -0.06, "rates": {"100 °C": {"prefactor_THz": 280.0, "log10_of_the_rate_per_second": {"r²SCAN": -0.1, "HSE06": -1.5, "DD-PBE0": -1.9, "HISS": -3.8, "HSE06, relaxed": -1.6}, "range_in_decades": 3.8}, "250 °C": {"prefactor_THz": 240.0, "log10_of_the_rate_per_second": {"r²SCAN": 4.0, "HSE06": 3.0, "DD-PBE0": 2.7, "HISS": 1.3, "HSE06, relaxed": 2.9}, "range_in_decades": 2.7}, "400 °C": {"prefactor_THz": 220.0, "log10_of_the_rate_per_second": {"r²SCAN": 6.3, "HSE06": 5.5, "DD-PBE0": 5.3, "HISS": 4.2, "HSE06, relaxed": 5.4}, "range_in_decades": 2.1}}}, {"hop": "the vacancy moves", "saddles_on_the_way": 3, "film's_change": {"furthest_move": "O by 2.32 Å", "move_over_0.5_Å": "7 O, 3 Zn, 1 Ga and 1 In", "bonds_broken": "2 In–O and 7 Zn–O", "bonds_made": "2 In–O and 9 Zn–O"}, "saddle": {"its_unstable_mode_moves_most": "O", "moving_O's_metals": "Ga at 1.87 Å (4 O), Zn at 2.04 Å (4 O), Zn at 2.05 Å (4 O)", "atoms_within_3.5_Å_of_the_moving_O_xyz": "O 0.00 0.00 0.00; Ga 1.76 0.64 0.12; Zn -0.02 0.08 -2.04; Zn -0.50 -0.06 1.99; Zn -0.50 2.67 -0.41; O 1.47 2.28 -0.70; O 0.27 -1.94 -2.03; O 2.09 0.79 1.89; O -2.50 -0.61 1.56; O 2.88 -0.61 -0.69; In -0.68 -3.02 -0.29; O -2.30 2.26 -1.02; O 0.04 3.07 1.49; Zn 2.17 -2.31 -1.43", "imaginary_wavenumber_cm⁻¹": 55}, "end": {"metals_about_the_emptied_site": "InGaZn2"}, "end_over_the_start_eV": {"r²SCAN": 1.19, "HSE06": 1.29, "DD-PBE0": 1.36, "HISS": 1.61, "HSE06, relaxed": 1.29}, "barrier_eV": {"r²SCAN": 1.43, "HSE06": 1.52, "DD-PBE0": 1.58, "HISS": 1.81, "HSE06, relaxed": 1.52}, "barrier's_range_across_methods": {"eV": 0.39, "percent_of_their_mean": 25}, "zero-point_change_eV": -0.11, "rates": {"100 °C": {"prefactor_THz": 400.0, "log10_of_the_rate_per_second": {"r²SCAN": -4.7, "HSE06": -6.0, "DD-PBE0": -6.8, "HISS": -9.9, "HSE06, relaxed": -6.0}, "range_in_decades": 5.2}, "250 °C": {"prefactor_THz": 260.0, "log10_of_the_rate_per_second": {"r²SCAN": 0.7, "HSE06": -0.3, "DD-PBE0": -0.8, "HISS": -3.1, "HSE06, relaxed": -0.3}, "range_in_decades": 3.7}, "400 °C": {"prefactor_THz": 210.0, "log10_of_the_rate_per_second": {"r²SCAN": 3.6, "HSE06": 2.9, "DD-PBE0": 2.5, "HISS": 0.7, "HSE06, relaxed": 2.9}, "range_in_decades": 2.9}}}]}, {"charge": "0", "start": {"vacant_O_site_in_the_perfect_film": {"its_metals_(and_how_many_O_each_has)": "Ga at 1.86 Å (4 O), Zn at 2.00 Å (4 O), Zn at 2.04 Å (5 O), Zn at 2.09 Å (5 O)", "Bader_charge_e": -1.33, "electron's_potential_energy_over_the_mean_at_O_eV": 0.05}, "trapped_electrons": {"of_the_highest_filled_level": "Ga with 3 O has 19% (and gains 0.77 e), Zn with 3 O has 13% (and gains 0.30 e), Zn with 4 O has 6% (and gains 0.12 e)", "closest_of_those_metals": "Ga–Zn at 2.68 Å, against 3.33 in the perfect film"}}, "search": "13 relaxations at neighbouring places, 11 NEBs and 13 saddles", "ionising": "It can give electrons to the conduction band. In r²SCAN the lowest such way found has its top 0.40 eV over the start. That is only an upper bound, and has no rate, since the band lies well over its true edge at this k-point.", "hops": "None with a converged saddle and its electrons trapped all the way was found within about 3.5 eV, which doesn't show that there is none."}], "note_on_the_runs": "A run of rough relaxations has up to four, with the time of all and the steps of the longest.", "run_times": ["rough r²SCAN relaxations of a search, in our DFT code, 11 runs (161 atoms): 46 to 472 s each on 8 vCPUs (AMD EPYC, Intel Xeon).", "rough r²SCAN bands, with their saddles and descents, in our DFT code, 57 runs (161 atoms): 130 to 1,246 s each on 8 vCPUs (AMD EPYC, Intel Xeon).", "a rough r²SCAN saddle and its descents, in our DFT code, 2 runs (161 atoms): 402 to 486 s each on 4 vCPUs (AMD EPYC 9755).", "r²SCAN saddle search and single point, in our DFT code, 4 runs (161 atoms): 277 to 642 s each on 8 vCPUs (AMD EPYC, AMD EPYC 9755).", "single points in HSE06, DD-PBE0, HISS, with the search for lower states, in our DFT code (161 atoms): 38 s on one H100.", "HSE06 saddle search and single point, in our DFT code (161 atoms): 27 s on one H100.", "r²SCAN relaxation and single point, in our DFT code, 3 runs (161 atoms): 217 to 273 s each on 8 vCPUs (AMD EPYC).", "single points in HSE06, DD-PBE0, HISS, with the search for lower states, in our DFT code, 5 runs (161 atoms): 39 to 76 s each on one H200.", "HSE06 relaxation and single point, in our DFT code, 3 runs (161 atoms): 25 to 28 s each on one H200.", "the whole cell's rough r²SCAN force constants, by finite differences, in our DFT code, 3 runs (161 atoms): 163 to 171 s each on one H200.", "the whole cell's rough r²SCAN force constants, by finite differences, in our DFT code, 2 runs (161 atoms): 157 to 180 s each on one H100.", "HSE06 saddle search and single point, in our DFT code, 2 runs (161 atoms): 30 to 32 s each on one H200.", "single points in r²SCAN, HSE06, DD-PBE0, HISS, with the search for lower states, in our DFT code, 2 runs (161 atoms): 40 to 42 s each on one H100."]}